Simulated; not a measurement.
{"series": "A film of polar (Pca2₁) Hf₀.₅Zr₀.₅O₂ (001), 8 cation planes thick, at the polar bulk's lattice, between Pt(110) electrodes, polarised upwards, with one O moved from the film's outermost layer into the electrode", "what_changes": "the defect's depth, from the bottom", "about": "These values are gathered from the members' own records, and the series may have further members that aren't given here. A pair of members is compared in the methods that have both. The methods disagree on it if two put it in opposite orders, each by more than any stated margin, and it's otherwise too close to tell if one is within that margin. Signs are counted likewise. A percentage is null where the mean size is within the margin. Agreement between methods doesn't show that they're right.", "quantities": [{"quantity": "the energy to make the defect, in eV", "methods_and_checks": ["Each is a shorted, periodic stack at 0 K, relaxed in r²SCAN+rVV10 in VASP from one domain, with interfaces that the learned potential PET-MAD proposed. The other methods are single points on that structure. The electrodes are strained onto the film, by amounts and in cells that can differ between members. An alloy is one ordered arrangement. A stack with an electrode of pure Fe, Co or Ni has collinear spin, and any other has no spin, even if it's magnetic. A defect can trade electrons with the electrodes, and a charged one is then a sheet of charge, which can cost more than a dilute one would. Against measurements of which electrode takes more oxygen from Hf₀.₅Zr₀.₅O₂, three of four pairs are in the right order, which just misses our mark. TiN rightly comes before RuO₂, Mo and Pt, but W wrongly comes after Pt, by 0.3 eV (9%). Faces of nearly the same energy can have very different barriers, and the search can miss a lower one. Between HfO₂, Hf₀.₅Zr₀.₅O₂ and ZrO₂ on one electrode, beyond the usual shift between those films, 30% of the barriers differed by over 0.25 eV (14% of their mean), and the worst by 2.5 eV, which can reverse the change on switching. So such a difference may come from the face that was found, and not from the film or electrode."], "members": [{"member": "at the bottom face", "note": "There is one in 79 Å², and the emptied site is -1.2 Å above the bottom cation plane and the atom is -3.8 Å above the bottom cation plane. It has doubts on a distorted electrode and large moves of the atoms near its defect.", "r²SCAN+rVV10": 2.21, "PBEsol": 2.52, "LDA": 2.47, "RPBE": 2.47}, {"member": "at the top face", "note": "There is one in 79 Å², and the emptied site is 18.1 Å above the bottom cation plane and the atom is 21.8 Å above the bottom cation plane. It has doubts on a distorted electrode, large moves of the atoms near its defect and a change in the film itself.", "r²SCAN+rVV10": 3.06, "PBEsol": 2.91, "LDA": 2.92, "RPBE": 2.93}], "agreement": {"margin": 0.05, "all methods": {"on_each_member's_sign": {"agree": 2, "disagree": 0}, "on_each_pair's_order": {"agree": 1, "disagree": 0}}, "PBEsol against r²SCAN+rVV10": {"on_each_member's_sign": {"agree": 2, "disagree": 0}, "on_each_pair's_order": {"agree": 1, "disagree": 0}, "mean_difference": 0.08, "mean_absolute_difference_as_percent_of_the_mean_size": 8.7, "mean_absolute_difference_in_changes_between_members_as_percent_of_their_mean_size": 54.1}, "LDA against r²SCAN+rVV10": {"on_each_member's_sign": {"agree": 2, "disagree": 0}, "on_each_pair's_order": {"agree": 1, "disagree": 0}, "mean_difference": 0.06, "mean_absolute_difference_as_percent_of_the_mean_size": 7.6, "mean_absolute_difference_in_changes_between_members_as_percent_of_their_mean_size": 47.1}, "RPBE against r²SCAN+rVV10": {"on_each_member's_sign": {"agree": 2, "disagree": 0}, "on_each_pair's_order": {"agree": 1, "disagree": 0}, "mean_difference": 0.065, "mean_absolute_difference_as_percent_of_the_mean_size": 7.4, "mean_absolute_difference_in_changes_between_members_as_percent_of_their_mean_size": 45.9}}}]}